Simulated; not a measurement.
{"reaction": "PtH2(CH3)Cp + H2 → PtH3Cp + CH4", "what": "Hydrogenolysis in the gas: one H of H2 takes the place of CH3 on Pt, and that leaves with the other.", "abbreviations": {"Cp": "cyclopentadienyl, C5H5"}, "about": "One reaction of two uncharged molecules in the gas. The first is a precursor for atomic layer or chemical vapour deposition, a fragment of one or the product of its earlier exchanges, and the other a co-reactant, etchant, by-product or radical that it may meet. Such reactions run where doses overlap, and are only analogues of those on a surface. The reaction was listed by rule, so the same pair may react faster in another way, and its molecules may never have been made. Each is taken as a monomer, though some, such as BH3 and many of Al's, dimerise. Formulas show which atoms are joined, and no multiple bonds.", "method": {"program": "PySCF 2.15.1, in Gaussian basis sets with density fitting. Elements beyond Kr have scalar-relativistic core potentials, and lighter ones no relativity.", "search": "The learned potential OrbMol-v2 searched each molecule's shapes, conformers and spins. It sought the path from random guesses with the bonds half made, and by drawing the free molecules together, and followed each saddle down on both sides. Isomers of one complex are taken to interconvert freely.", "structures": "The lowest few forms of each molecule and the lowest path's saddles were relaxed in ωB97X-D3(BJ), in def2-TZVP with def2-SVP on C and H. So were that path's intermediates, and the reactants' complex and the deepest one where the potential binds them by over 34 kJ/mol, in one whole spin. That functional also gave the harmonic vibrations (by finite differences), the dipoles, the Mayer bond orders and the Hirshfeld charges, whose free atoms are spherical, spin-restricted Hartree–Fock ones.", "energies": "Single points on those structures in def2-TZVPD, with no counterpoise correction. ωB97M-V is the main method, and each molecule has the spin that is lowest in it. Open shells are unrestricted, and so is a singlet saddle, pair's complex or molecule with a partly filled d shell, where ωB97X-D3(BJ) finds that lower. Those states were tested for stability only in that functional, from which the others start. The d⁰ molecules of Cr, Ru and Os were tested too, unless a doubt says otherwise, but are taken as open shells only where all four functionals prefer that by 8 kJ/mol or more, since exact exchange favours it. Other singlet molecules are restricted and untested. r²SCAN has no exact exchange, and usually puts barriers too low. Spin–orbit coupling is left out, but for the levels of free O, OH and halogen atoms, which are from separate first-order PBE0 runs in our DFT code.", "CCSD(T)": "On restricted Hartree–Fock orbitals with a frozen core, in def2-TZVPP, plus MP2's change on going to def2-QZVPP. It isn't extrapolated to a complete basis. Transition metals' outer s and p shells, and the d shells of Ga to Br and In to I, are correlated in these valence bases with no counterpoise correction, which overbinds their saddles and complexes (by up to 26 kJ/mol, or 39%, in a few tests in MP2).", "thermal_terms": "Ideal gases at 1 bar, of rigid rotors with unscaled harmonic vibrations, each in one conformer. The entropy of modes under about 100 cm⁻¹ is damped by Grimme's formula. All the methods share these terms."}, "known_errors": ["Against measurements on small molecules, ωB97M-V missed three of our five marks. Its reaction enthalpies are off by 7 kJ/mol on average (8%) in 27 cases with no transition metal, which passed, and by 20 (24%) in 14 with one, which missed. Its 16 rates of abstraction are off threefold on average, which passed. Its 12 other rates are off twentyfold, and their changes between like cases by 106%, which missed. The worst are its only two of transition metals: Ti(NMe2)4 with NH3 is ten million times too slow, for no known reason, and Fe(CO)4 with H2, which changes spin, 20,000 times too fast. Its 20 activation energies are off by 7 kJ/mol (42%), which missed. In that order CCSD(T), which lacks that Ti case, is off by 6%, 16%, elevenfold, eightfold and 21%. Four more cases have no calculated rate. Nearly all the rates are of silanes and germanes, and none is of Mo, W, Ru, Rh or Ir, nor of an exchange between centres, a silylation, an addition to an oxo or a transfer of O.", "In 47 random cases with a rate, most of them small, a separate search from other random starts gave one over ten times higher in 1 (2%), by 300,000 times, and over ten times lower in 2.", "DFT refines only the potential's lowest saddle for a stage, unless that fails. "], "molecules": {"PtH2(CH3)Cp": {"spin": "singlet", "reacting_bonds": ["Pt–C 2.06 Å, order 0.91"], "charges_e": ["Pt +0.34"], "dipole_D": 1.7, "symmetry_number": 1}, "H2": {"spin": "singlet", "reacting_bonds": ["H–H 0.76 Å, order 1.00"], "dipole_D": 0.0, "symmetry_number": 2}, "PtH3Cp": {"spin": "singlet", "reacting_bonds": ["Pt–H 1.55 Å, order 0.88"], "charges_e": ["Pt +0.25"], "dipole_D": 2.07, "symmetry_number": 1}, "CH4": {"spin": "singlet", "reacting_bonds": ["H–C 1.10 Å, order 1.00"], "dipole_D": 0.0, "symmetry_number": 12}}, "reaction_enthalpy_at_298_K_kJ_mol": {"ωB97M-V": -86.5, "PW6B95-D3(BJ)": -84.0, "PBE0-D3(BJ)": -85.1, "r²SCAN-D4": -81.8, "CCSD(T)": -81.7, "range": "4.8 kJ/mol, 6% of their mean size", "signs": "agree"}, "of_which_zero_point_kJ_mol": 13.8, "ωB97M-V_reaction_free_energy_at_1_bar_kJ_mol": {"100 °C": -99.2, "200 °C": -102.2, "300 °C": -104.8, "400 °C": -107.1}, "paths": [{"whole_spin": "singlet", "tries": 280, "path": "The lowest found, which DFT didn't confirm whole, so it has no rate. A lower one may exist.", "another_search": "Those tries were in two searches, of which the other found no path.", "stages": [{"no_saddle_in_DFT": "The potential has one between the reactants' complex and the products' complex. DFT converged one from it, but its descents didn't reach those minima.", "electronic_energy_of_the_potentials_saddle_over_the_free_reactants_kJ_mol": {"ωB97M-V": 347.0, "PW6B95-D3(BJ)": 324.7, "PBE0-D3(BJ)": 323.6, "r²SCAN-D4": 311.7, "range": "35.3 kJ/mol, 11% of their mean size", "signs": "agree"}}]}], "run_times": ["search over shapes, conformers and spins, with the learned potential OrbMol-v2, 4 runs (2 to 17 atoms): 9 to 86 s each on 4 vCPUs (AMD EPYC, Intel Xeon).", "ωB97X-D3(BJ) relaxations and vibrations, and single points in four functionals, in PySCF, 2 runs (14 to 17 atoms): 737 to 812 s each on 8 vCPUs (AMD EPYC, Intel Xeon).", "ωB97X-D3(BJ) relaxations and vibrations, and single points in four functionals, in PySCF, 2 runs (2 to 5 atoms): 8 to 15 s each on 4 vCPUs (AMD EPYC).", "search for a reaction's path, with the learned potential OrbMol-v2, 2 runs (19 atoms): 1,148 to 1,782 s each on 16 vCPUs (AMD EPYC).", "ωB97X-D3(BJ) saddle search and vibrations, and single points in four functionals, in PySCF (19 atoms): 3,510 s on 8 vCPUs (AMD EPYC).", "CCSD(T) in a triple-zeta basis, and MP2 in that and a quadruple-zeta one, in PySCF (17 atoms): 3,691 s on 32 vCPUs (AMD EPYC).", "CCSD(T) in a triple-zeta basis, and MP2 in that and a quadruple-zeta one, in PySCF, 2 runs (2 to 5 atoms): 4 to 7 s each on 4 vCPUs (AMD EPYC).", "CCSD(T) in a triple-zeta basis, and MP2 in that and a quadruple-zeta one, in PySCF (14 atoms): 1,393 s on 16 vCPUs (AMD EPYC)."]}